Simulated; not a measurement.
{"material": "Pnma YCuS₂(001) on P-42₁m BaS₃(101)", "family": "junctions of semiconductors and insulators", "design": {"substrate": "BaS3", "film": "YCuS2", "fit": 1}, "method": "One abrupt interface between two stoichiometric slabs in vacuum, at 0 K, with the film strained to the substrate. Indices are on the axes of each space group's standard setting. Each crystal was relaxed beforehand in r²SCAN+rVV10 in VASP. The learned potential PET-MAD ranked its faces and endings, and with D3 chose the arrangement, and but for magnetic metals and some other magnets set the film's thinning and inner displacements and each slab's far face, which DFT holds as they are. r²SCAN+rVV10 in our DFT code (PAW, 480 eV, dipole correction) relaxed up to 6 Å on each side of the interface, and the same atoms of each slab alone, for up to three pairs of endings. The values are those of the pair with the highest work of separation less the cost of its two cuts, which is the potential's less what the bare slabs gain in DFT. Band edges are those of the unstrained bulk crystals in HSE06, plus any spin–orbit shift from r²SCAN in VASP, lined up by the atoms' potentials in each slab's middle, and followed to the interface along any field there.", "check_against_measurements": {"summary": "The valence offsets were compared with published measurements on 103 pairs, whatever face was measured, and the conduction offsets on 40, many of them derived from measured gaps. They were 0.91 and 0.93 eV off (root mean square). Half of the valence offsets were within 0.38 eV, but 19 missed by over 1 eV, and the worst by 3.9 eV. Sorted afterwards, those with a face that is said to be made neutral by a partly filled plane, or with a warning of a field, did no better than predicting no change, and those with a gap of over 6 eV were about 1.2 eV off. The work and the dipole are unchecked. About a fifth of the library was added after this comparison: most of its magnets, ordered alloys and semimetals, every crystal of over 24 atoms, and those with Pr, Nd or a noble gas.", "properties": {"valence offset": {"bar": "missed, with a mean error in a change of 0.92 eV, against a bar of 0.35 and 1.76 for predicting no change", "least_change_taken_as_resolved": "0.95 eV"}, "conduction offset": {"bar": "missed, with a mean error in a change of 0.70 eV, against a bar of 0.35 and 1.42 for predicting no change", "least_change_taken_as_resolved": "0.95 eV"}}}, "warnings": ["Nothing tests how far the two crystals would react in time, or whether this interface could be grown. Other faces, endings or oxygen contents can give very different values."], "caution": "Some of these results are doubtful; see the notes after them.", "substrate": {"formula": "BaS3", "space_group": "P-42_1m", "lattice_lengths_A": [6.869, 6.869, 4.164], "face": "(101)", "cells_in_the_ending": 1, "outer_planes_before_relaxing": "S, Ba at 0.6 Å, S₂ at 1.3 Å, S₂ at 1.6 Å", "on_the_relaxed_bare_face": "each element's outermost atom lies at a depth of 0.0 Å for S and 0.8 Å for Ba", "hse06_gap_eV": 2.45, "r2scan_rvv10_gap_without_spin_orbit_coupling_eV": 1.77, "spin_orbit_coupling_included": true, "bare_ionisation_energy_eV": 5.06, "bare_electron_affinity_eV": 2.61}, "film": {"formula": "YCuS2", "space_group": "Pnma", "lattice_lengths_A": [13.398, 3.93, 6.229], "face": "(001)", "cells_in_the_ending": 1, "outer_planes_before_relaxing": "Cu, S₂ at 0.8 Å, Y₂ at 2.3 Å (the cut goes through a plane of S₄, and leaves it partly filled, with S₂)", "on_the_relaxed_bare_face": "each element's outermost atom lies at a depth of 0.0 Å for Cu, 0.3 Å for S and 1.8 Å for Y", "note": "The lattice lengths are the unstrained crystal's, and the bare levels the strained film's.", "hse06_gap_eV": 2.65, "r2scan_rvv10_gap_without_spin_orbit_coupling_eV": 1.89, "spin_orbit_coupling_included": true, "bare_ionisation_energy_eV": 6.19, "bare_electron_affinity_eV": 3.54}, "fit": "2 cells of YCuS₂(001) on 2 of BaS₃(101), with [010] along [10-1], in 110.3 Å² and 192 atoms; the film is strained by +2.5% and +2.2% in the plane and −2.0% along its normal", "values": {"valence_offset_eV": -0.69, "conduction_offset_eV": -0.49, "work_of_separation_J_per_m2": 0.4, "shortest_distance_across_A": 2.23, "interface_dipole_eV": 0.44, "alignment": "staggered (type II), with the lower conduction edge in YCuS₂ and the higher valence edge in BaS₃"}, "standard_errors": {}, "definitions": {"valence_offset_eV": "The film's valence edge less the substrate's.", "conduction_offset_eV": "The film's conduction edge less the substrate's.", "work_of_separation_J_per_m2": "The energy to part the interface into two relaxed slabs, with the film still strained.", "shortest_distance_across_A": "The shortest distance between an atom of the substrate and one of the film.", "interface_dipole_eV": "How far joining raises the film's levels against the substrate's, from where a common vacuum level puts them."}, "search": ["the learned potential PET-MAD, with D3's dispersion, relaxed 32 placings, and has a work of separation of 0.45 J/m² for this one", "BaS₃ ends, before relaxing and in one cell of its face, in S, Ba at 0.6 Å, S₂ at 1.3 Å, S₂ at 1.6 Å", "YCuS₂ ends, before relaxing and in one cell of its face, in Cu, S₂ at 0.8 Å, Y₂ at 2.3 Å (the cut goes through a plane of S₄, and leaves it partly filled, with S₂)"], "other_endings": [], "bonding": "shortest distance across 2.23 Å (Cu–S, the film's atom first); contacts within 1.17 times their covalent radii and 0.7 Å of both atoms' shortest: Cu–S 1.8 per nm² at 2.23–2.31 Å, Y–S 0.9 per nm² at 2.84 Å, S–Ba 3.6 per nm² at 3.12–3.72 Å", "structure": {"cell_A": [[0.0, 8.032, 0.0], [-13.738, 0.0, 0.0], [0.0, 0.0, 56.0]], "symbols": "S Ba S S S S Ba S S Ba S S S S Ba S S Ba S S S S Ba S S Ba S S S S Ba S S Ba S S S S Ba S S Ba S S S S Ba S S Ba S S S S Ba S S Ba S S S S Ba S S Ba S S S S Ba S S Ba S S S S Ba S S Ba S S S S Ba S S Ba S S S S Ba S Cu S S Y Y Cu S S S S Cu Y Y Cu S S S S Cu Y Y Cu S S S S Cu Y Y Cu S S S S Cu Y Y Cu S S S S Cu Y Y S S Cu Cu S S Y Y Cu S S S S Cu Y Y Cu S S S S Cu Y Y Cu S S S S Cu Y Y Cu S S S S Cu Y Y Cu S S S S Cu Y Y S S Cu", "substrate_atoms": 96, "positions_from_the_learned_potential_A": [[-2.24, 2.55, 7.5], [-3.43, 7.82, 8.33], [-4.58, 4.75, 8.77], [-6.81, 7.42, 8.8], [-3.37, 3.09, 9.14], [-1.21, 5.82, 9.08], [-6.93, 2.9, 9.83], [-5.68, 7.95, 10.46], [-2.2, 0.55, 11.15], [-3.45, 5.65, 11.68], [-4.68, 2.69, 12.39], [-6.88, 5.26, 12.41], [-3.46, 1.05, 12.73], [-1.23, 3.61, 12.74], [-6.87, 0.6, 13.46], [-5.64, 5.72, 14.01], [-2.2, 6.45, 14.68], [-3.43, 3.54, 15.24], [-4.67, 0.53, 15.96], [-6.87, 3.09, 15.98], [-3.43, 6.92, 16.28], [-1.23, 1.46, 16.3], [-6.87, 6.48, 17.02], [-5.64, 3.56, 17.57], [-2.2, 4.29, 18.24], [-3.43, 1.38, 18.8], [-4.67, 6.4, 19.52], [-6.87, 0.93, 19.54], [-3.43, 4.76, 19.84], [-1.23, 7.33, 19.86], [-6.87, 4.32, 20.58], [-5.64, 1.4, 21.13], [-2.2, 2.14, 21.8], [-3.43, 7.25, 22.36], [-4.63, 4.23, 23.23], [-6.9, 6.79, 23.02], [-3.4, 2.57, 23.45], [-1.22, 5.19, 23.44], [-6.88, 2.1, 24.12], [-5.7, 7.3, 24.63], [-2.16, 7.9, 25.44], [-4.01, 5.18, 26.37], [-4.7, 1.98, 26.67], [-7.19, 4.97, 26.43], [-3.48, 0.32, 26.98], [-1.32, 3.39, 26.87], [-7.15, 0.73, 28.23], [-6.59, 5.8, 28.19], [-9.11, 2.55, 7.5], [-10.3, 7.82, 8.33], [-11.45, 4.75, 8.77], [-13.68, 7.42, 8.8], [-10.24, 3.09, 9.14], [-8.08, 5.82, 9.08], [-0.06, 2.9, 9.83], [-12.55, 7.95, 10.46], [-9.07, 0.55, 11.15], [-10.32, 5.65, 11.68], [-11.55, 2.69, 12.39], [-0.01, 5.26, 12.41], [-10.33, 1.05, 12.73], [-8.1, 3.61, 12.74], [0.0, 0.6, 13.46], [-12.51, 5.72, 14.01], [-9.07, 6.45, 14.68], [-10.3, 3.54, 15.24], [-11.53, 0.53, 15.96], [0.0, 3.09, 15.98], [-10.3, 6.92, 16.28], [-8.1, 1.46, 16.3], [0.0, 6.48, 17.02], [-12.51, 3.56, 17.57], [-9.07, 4.29, 18.24], [-10.3, 1.38, 18.8], [-11.53, 6.4, 19.52], [0.0, 0.93, 19.54], [-10.3, 4.76, 19.84], [-8.1, 7.33, 19.86], [0.0, 4.32, 20.58], [-12.51, 1.4, 21.13], [-9.07, 2.14, 21.8], [-10.3, 7.25, 22.36], [-11.56, 4.24, 23.08], [-13.73, 6.81, 23.05], [-10.33, 2.59, 23.39], [-8.15, 5.16, 23.34], [-0.04, 2.19, 24.11], [-12.47, 7.33, 24.63], [-9.06, 7.97, 25.58], [-10.36, 5.05, 25.92], [-11.61, 2.1, 26.67], [-13.55, 4.82, 26.91], [-10.36, 0.52, 27.08], [-8.18, 3.18, 26.81], [-13.6, 7.94, 27.54], [-12.35, 4.86, 28.63], [-9.2, 4.17, 48.5], [-8.08, 6.18, 48.13], [-11.38, 4.17, 48.18], [-7.05, 4.17, 46.5], [-10.63, 6.18, 46.71], [-1.24, 6.18, 45.43], [-5.88, 6.18, 45.18], [-9.22, 4.17, 45.05], [-2.3, 4.17, 45.07], [-12.77, 6.18, 45.0], [-8.03, 6.17, 44.28], [-3.64, 6.18, 43.58], [-13.67, 4.17, 43.46], [-9.28, 4.17, 42.73], [-4.56, 4.18, 42.07], [-1.29, 6.17, 42.03], [-8.16, 6.17, 41.96], [-11.43, 4.17, 41.93], [-2.42, 4.17, 41.23], [-6.81, 4.15, 40.52], [-10.49, 6.18, 40.42], [-1.15, 6.15, 39.71], [-5.88, 6.16, 39.01], [-9.15, 4.16, 38.97], [-2.28, 4.16, 38.92], [-12.75, 6.16, 38.88], [-8.01, 6.15, 38.18], [-3.62, 6.18, 37.47], [-13.68, 4.15, 37.37], [-9.29, 4.17, 36.65], [-4.56, 4.18, 35.96], [-1.29, 6.17, 35.92], [-8.16, 6.17, 35.86], [-11.43, 4.17, 35.82], [-2.45, 4.27, 35.11], [-6.82, 4.17, 34.47], [-10.49, 6.17, 34.3], [-0.99, 5.96, 33.63], [-5.91, 6.14, 32.92], [-9.16, 4.17, 32.8], [-2.22, 4.14, 32.78], [-12.67, 6.07, 32.61], [-8.1, 6.16, 32.44], [-3.69, 6.09, 31.32], [-0.11, 4.26, 30.96], [-4.28, 4.0, 29.78], [-1.39, 6.44, 29.87], [-2.44, 3.36, 28.78], [-9.2, 0.15, 48.5], [-8.08, 2.16, 48.13], [-11.38, 0.15, 48.18], [-7.05, 0.15, 46.5], [-10.63, 2.16, 46.71], [-1.24, 2.16, 45.43], [-5.88, 2.16, 45.18], [-9.22, 0.15, 45.05], [-2.3, 0.15, 45.07], [-12.77, 2.16, 45.0], [-8.03, 2.15, 44.28], [-3.64, 2.17, 43.58], [-13.67, 0.15, 43.46], [-9.28, 0.15, 42.73], [-4.56, 0.16, 42.07], [-1.29, 2.16, 42.03], [-8.16, 2.16, 41.96], [-11.43, 0.16, 41.93], [-2.42, 0.15, 41.23], [-6.81, 0.14, 40.52], [-10.49, 2.17, 40.42], [-1.15, 2.14, 39.71], [-5.88, 2.14, 39.01], [-9.15, 0.14, 38.97], [-2.28, 0.15, 38.92], [-12.75, 2.14, 38.88], [-8.01, 2.14, 38.18], [-3.62, 2.16, 37.47], [-13.68, 0.14, 37.37], [-9.29, 0.16, 36.65], [-4.56, 0.16, 35.96], [-1.29, 2.16, 35.92], [-8.16, 2.16, 35.86], [-11.43, 0.16, 35.82], [-2.38, 0.2, 35.24], [-6.79, 0.14, 34.43], [-10.51, 2.17, 34.3], [-0.65, 2.79, 33.84], [-5.91, 2.18, 32.92], [-9.15, 0.15, 32.77], [-2.45, 7.99, 32.98], [-12.62, 2.33, 32.56], [-8.11, 2.17, 32.48], [-3.62, 2.1, 31.45], [-0.24, 0.16, 31.72], [-4.75, 0.14, 30.11], [-1.19, 1.89, 29.96], [-2.7, 0.23, 29.17]], "relaxed_positions_A": [[-2.24, 2.55, 7.5], [-3.43, 7.82, 8.33], [-4.58, 4.75, 8.77], [-6.81, 7.42, 8.8], [-3.37, 3.09, 9.14], [-1.21, 5.82, 9.08], [-6.93, 2.9, 9.83], [-5.68, 7.95, 10.46], [-2.2, 0.55, 11.15], [-3.45, 5.65, 11.68], [-4.68, 2.69, 12.39], [-6.88, 5.26, 12.41], [-3.46, 1.05, 12.73], [-1.23, 3.61, 12.74], [-6.87, 0.6, 13.46], [-5.64, 5.72, 14.01], [-2.2, 6.45, 14.68], [-3.43, 3.54, 15.24], [-4.67, 0.53, 15.96], [-6.87, 3.09, 15.98], [-3.43, 6.92, 16.28], [-1.23, 1.46, 16.3], [-6.87, 6.48, 17.02], [-5.64, 3.56, 17.57], [-2.2, 4.29, 18.24], [-3.43, 1.38, 18.8], [-4.67, 6.4, 19.52], [-6.87, 0.93, 19.54], [-3.43, 4.76, 19.84], [-1.23, 7.33, 19.86], [-6.87, 4.32, 20.58], [-5.64, 1.4, 21.13], [-2.2, 2.14, 21.8], [-3.43, 7.25, 22.36], [-4.64, 4.23, 23.21], [-6.9, 6.81, 23.03], [-3.4, 2.57, 23.44], [-1.23, 5.19, 23.44], [-6.89, 2.13, 24.11], [-5.71, 7.32, 24.66], [-2.15, 7.9, 25.44], [-3.94, 5.18, 26.28], [-4.61, 2.02, 26.63], [-7.19, 4.9, 26.37], [-3.44, 0.35, 27.0], [-1.28, 3.36, 26.9], [-7.04, 0.6, 28.0], [-6.49, 5.67, 28.12], [-9.11, 2.55, 7.5], [-10.3, 7.82, 8.33], [-11.45, 4.75, 8.77], [-13.68, 7.42, 8.8], [-10.24, 3.09, 9.14], [-8.08, 5.82, 9.08], [-0.06, 2.9, 9.83], [-12.55, 7.95, 10.46], [-9.07, 0.55, 11.15], [-10.32, 5.65, 11.68], [-11.55, 2.69, 12.39], [-0.01, 5.26, 12.41], [-10.33, 1.05, 12.73], [-8.1, 3.61, 12.74], [0.0, 0.6, 13.46], [-12.51, 5.72, 14.01], [-9.07, 6.45, 14.68], [-10.3, 3.54, 15.24], [-11.53, 0.53, 15.96], [0.0, 3.09, 15.98], [-10.3, 6.92, 16.28], [-8.1, 1.46, 16.3], [0.0, 6.48, 17.02], [-12.51, 3.56, 17.57], [-9.07, 4.29, 18.24], [-10.3, 1.38, 18.8], [-11.53, 6.4, 19.52], [0.0, 0.93, 19.54], [-10.3, 4.76, 19.84], [-8.1, 7.33, 19.86], [0.0, 4.32, 20.58], [-12.51, 1.4, 21.13], [-9.07, 2.14, 21.8], [-10.3, 7.25, 22.36], [-11.55, 4.23, 23.1], [-13.75, 6.81, 23.04], [-10.32, 2.58, 23.4], [-8.15, 5.17, 23.32], [-0.04, 2.18, 24.09], [-12.49, 7.33, 24.62], [-9.08, 7.95, 25.51], [-10.36, 5.04, 25.94], [-11.59, 2.1, 26.62], [-13.56, 4.84, 26.97], [-10.34, 0.51, 27.04], [-8.2, 3.14, 26.79], [-13.6, 8.0, 27.53], [-12.33, 4.83, 28.67], [-9.18, 4.18, 48.55], [-8.06, 6.19, 48.18], [-11.36, 4.18, 48.23], [-7.04, 4.18, 46.55], [-10.62, 6.19, 46.75], [-1.22, 6.19, 45.48], [-5.86, 6.19, 45.23], [-9.21, 4.18, 45.1], [-2.28, 4.19, 45.12], [-12.75, 6.19, 45.05], [-8.02, 6.19, 44.33], [-3.62, 6.2, 43.63], [-13.65, 4.18, 43.51], [-9.26, 4.18, 42.78], [-4.54, 4.19, 42.11], [-1.27, 6.19, 42.07], [-8.14, 6.19, 42.01], [-11.41, 4.19, 41.97], [-2.41, 4.18, 41.28], [-6.8, 4.17, 40.56], [-10.48, 6.2, 40.47], [-1.14, 6.17, 39.76], [-5.86, 6.17, 39.06], [-9.14, 4.18, 39.02], [-2.27, 4.18, 38.96], [-12.73, 6.17, 38.92], [-8.0, 6.17, 38.23], [-3.61, 6.2, 37.51], [-13.66, 4.17, 37.42], [-9.27, 4.19, 36.7], [-4.54, 4.19, 36.01], [-1.27, 6.19, 35.97], [-8.14, 6.19, 35.91], [-11.41, 4.19, 35.87], [-2.43, 4.25, 35.15], [-6.8, 4.18, 34.49], [-10.49, 6.19, 34.34], [-1.05, 6.01, 33.67], [-5.89, 6.16, 32.95], [-9.14, 4.18, 32.84], [-2.24, 4.16, 32.81], [-12.69, 6.09, 32.7], [-8.1, 6.19, 32.5], [-3.68, 6.12, 31.33], [-0.08, 4.28, 31.02], [-4.26, 4.04, 29.81], [-1.36, 6.47, 29.89], [-2.45, 3.38, 28.79], [-9.18, 0.17, 48.55], [-8.06, 2.18, 48.18], [-11.36, 0.17, 48.23], [-7.04, 0.17, 46.55], [-10.62, 2.18, 46.75], [-1.22, 2.18, 45.48], [-5.86, 2.18, 45.23], [-9.21, 0.17, 45.1], [-2.28, 0.17, 45.12], [-12.75, 2.17, 45.05], [-8.02, 2.17, 44.33], [-3.62, 2.18, 43.63], [-13.65, 0.17, 43.51], [-9.26, 0.17, 42.78], [-4.54, 0.18, 42.11], [-1.27, 2.17, 42.07], [-8.14, 2.17, 42.01], [-11.41, 0.17, 41.97], [-2.41, 0.17, 41.28], [-6.8, 0.15, 40.56], [-10.48, 2.18, 40.47], [-1.14, 2.15, 39.76], [-5.86, 2.16, 39.06], [-9.14, 0.16, 39.02], [-2.27, 0.16, 38.96], [-12.73, 2.16, 38.92], [-8.0, 2.15, 38.23], [-3.61, 2.18, 37.51], [-13.66, 0.15, 37.42], [-9.27, 0.17, 36.7], [-4.54, 0.18, 36.01], [-1.27, 2.17, 35.97], [-8.14, 2.17, 35.91], [-11.41, 0.17, 35.87], [-2.38, 0.21, 35.28], [-6.78, 0.16, 34.46], [-10.49, 2.19, 34.35], [-0.68, 2.8, 33.87], [-5.89, 2.19, 32.97], [-9.13, 0.16, 32.81], [-2.44, 8.02, 33.01], [-12.61, 2.34, 32.62], [-8.1, 2.18, 32.53], [-3.62, 2.12, 31.45], [-0.22, 0.17, 31.73], [-4.76, 0.16, 30.1], [-1.17, 1.92, 29.97], [-2.7, 0.25, 29.19]], "largest_force_eV_per_A": 0.065}, "notes_on_the_results": {"warnings": ["In the slab of YCuS₂, the elements' potentials have shifted from the bulk's by amounts that differ by 0.27 eV, and their mean places its edges.", "YCuS₂'s bare levels, and so the dipole, are those of its partly filled plane, and may be far from a real surface's. So may the line-up, where the crystals hardly bond.", "The crystals have begun to react or mix, and the values include that. These atoms have lost at least half of their shortest bonds to their own crystal, and are bonded to the other: 1 S of YCuS₂ (from Cu to Ba)."]}, "run_times": ["structure search with the learned potential PET-MAD and D3 (192 atoms): 574 s on 16 vCPUs (AMD EPYC).", "r²SCAN+rVV10 potentials and edges of a bulk crystal in our DFT code, 2 runs (8 to 16 atoms): 5 to 10 s each on 16 vCPUs (AMD EPYC, Intel Xeon).", "HSE06 band edges of a bulk crystal in our DFT code, 2 runs (8 to 16 atoms): 10 to 15 s each on 16 vCPUs (AMD EPYC, Intel Xeon).", "r²SCAN+rVV10 relaxation of a slab in our DFT code, 3 runs (96 to 192 atoms): 88 to 715 s each on 16 vCPUs (AMD EPYC, Intel Xeon).", "r²SCAN+rVV10 single point of a slab in our DFT code, 3 runs (96 to 192 atoms): 52 to 764 s each on 16 vCPUs (AMD EPYC, Intel Xeon)."]}